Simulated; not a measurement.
{"series": "Diffusion of Ni along the Σ3 (112)[1-10] symmetric tilt boundary of metals", "what_changes": "the host", "about": "These values are gathered from the members' own records, and the series may have further members that aren't given here. A pair of members is compared in the methods that have both. The methods disagree on it if two put it in opposite orders, each by more than any stated margin, and it's otherwise too close to tell if one is within that margin. Signs are counted likewise. A percentage is null where the mean size is within the margin. Agreement between methods doesn't show that they're right.", "quantities": [{"quantity": "activation energy in the easiest direction, in eV", "methods_and_checks": ["r²SCAN forms and saddles in the DFT code, from a learned potential's search, with the other methods as single points on those structures, scaled to their own lattices. They're at 0 K, with one defect in a small periodic cell. Each activation energy counts from the lowest state in its own cell, so a boundary that binds the mover can have a higher one than the crystal and still carry more. H, B, C, N and O were made to travel only as interstitials. This sort missed its lab check, of activation energies in metals. Differences between guests in one metal were off by 0.41 eV, or 148% of their measured size. Differences between metals' self-diffusion were off by 0.50 eV, or 54% of their measured size. Most guests' measurements are of the triple product, which includes segregation, and were compared with the route's top over the guest in the perfect crystal. The median of three of our higher-energy boundaries stood for a polycrystal. Each was taken in its easiest direction, though a real polycrystal needs the harder ones too."], "members": [{"member": "Al (fcc)", "r²SCAN": 0.94, "PBEsol": 0.73, "RPBE": 0.71}, {"member": "Cu (fcc)", "r²SCAN": 1.4, "PBEsol": 1.49, "RPBE": 1.21}, {"member": "Mo (bcc)", "r²SCAN": 3.84, "PBEsol": 3.84, "RPBE": 3.57}, {"member": "Rh (fcc)", "r²SCAN": 2.45, "PBEsol": 2.73, "RPBE": 2.29}, {"member": "W (bcc)", "r²SCAN": 4.81, "PBEsol": 4.62, "RPBE": 4.34}], "agreement": {"margin": 0.05, "all methods": {"on_each_member's_sign": {"agree": 5, "disagree": 0}, "on_each_pair's_order": {"agree": 10, "disagree": 0}}, "PBEsol against r²SCAN": {"on_each_member's_sign": {"agree": 5, "disagree": 0}, "on_each_pair's_order": {"agree": 10, "disagree": 0}, "mean_difference": -0.006, "mean_absolute_difference_as_percent_of_the_mean_size": 5.7, "mean_absolute_difference_in_changes_between_members_as_percent_of_their_mean_size": 12.4}, "RPBE against r²SCAN": {"on_each_member's_sign": {"agree": 5, "disagree": 0}, "on_each_pair's_order": {"agree": 10, "disagree": 0}, "mean_difference": -0.264, "mean_absolute_difference_as_percent_of_the_mean_size": 9.8, "mean_absolute_difference_in_changes_between_members_as_percent_of_their_mean_size": 6.9}}}, {"quantity": "segregation energy of the lowest state, in eV (negative where it's bound)", "methods_and_checks": ["r²SCAN forms and saddles in the DFT code, from a learned potential's search, with the other methods as single points on those structures, scaled to their own lattices. They're at 0 K, with one defect in a small periodic cell. Each activation energy counts from the lowest state in its own cell, so a boundary that binds the mover can have a higher one than the crystal and still carry more. H, B, C, N and O were made to travel only as interstitials. This sort missed its lab check, of activation energies in metals. Differences between guests in one metal were off by 0.41 eV, or 148% of their measured size. Differences between metals' self-diffusion were off by 0.50 eV, or 54% of their measured size. Most guests' measurements are of the triple product, which includes segregation, and were compared with the route's top over the guest in the perfect crystal. The median of three of our higher-energy boundaries stood for a polycrystal. Each was taken in its easiest direction, though a real polycrystal needs the harder ones too."], "members": [{"member": "Al (fcc)", "r²SCAN": -0.64, "PBEsol": -0.64, "RPBE": -0.54}, {"member": "Cu (fcc)", "r²SCAN": -0.02, "PBEsol": -0.01, "RPBE": -0.02}, {"member": "Mo (bcc)", "r²SCAN": -0.43, "PBEsol": -0.41, "RPBE": -0.39}, {"member": "Rh (fcc)", "r²SCAN": -0.13, "PBEsol": -0.18, "RPBE": -0.13}, {"member": "W (bcc)", "r²SCAN": -0.56, "PBEsol": -0.5, "RPBE": -0.48}], "agreement": {"margin": 0.05, "all methods": {"on_each_member's_sign": {"agree": 4, "disagree": 0, "too_close_to_tell": 1}, "on_each_pair's_order": {"agree": 10, "disagree": 0}}, "PBEsol against r²SCAN": {"on_each_member's_sign": {"agree": 4, "disagree": 0, "too_close_to_tell": 1}, "on_each_pair's_order": {"agree": 10, "disagree": 0}, "mean_difference": 0.008, "mean_absolute_difference_as_percent_of_the_mean_size": 7.9, "mean_absolute_difference_in_changes_between_members_as_percent_of_their_mean_size": 14.4}, "RPBE against r²SCAN": {"on_each_member's_sign": {"agree": 4, "disagree": 0, "too_close_to_tell": 1}, "on_each_pair's_order": {"agree": 10, "disagree": 0}, "mean_difference": 0.044, "mean_absolute_difference_as_percent_of_the_mean_size": 12.4, "mean_absolute_difference_in_changes_between_members_as_percent_of_their_mean_size": 16.8}}}, {"quantity": "activation energy in the easiest direction less the perfect crystal's, in eV", "methods_and_checks": ["r²SCAN forms and saddles in the DFT code, from a learned potential's search, with the other methods as single points on those structures, scaled to their own lattices. They're at 0 K, with one defect in a small periodic cell. Each activation energy counts from the lowest state in its own cell, so a boundary that binds the mover can have a higher one than the crystal and still carry more. H, B, C, N and O were made to travel only as interstitials. This sort missed its lab check, of activation energies in metals. Differences between guests in one metal were off by 0.41 eV, or 148% of their measured size. Differences between metals' self-diffusion were off by 0.50 eV, or 54% of their measured size. Most guests' measurements are of the triple product, which includes segregation, and were compared with the route's top over the guest in the perfect crystal. The median of three of our higher-energy boundaries stood for a polycrystal. Each was taken in its easiest direction, though a real polycrystal needs the harder ones too."], "members": [{"member": "Al (fcc)", "r²SCAN": -0.81, "PBEsol": -0.9, "RPBE": -0.74}, {"member": "Cu (fcc)", "r²SCAN": -0.88, "PBEsol": -0.9, "RPBE": -0.76}, {"member": "Mo (bcc)", "r²SCAN": -0.2, "PBEsol": -0.03, "RPBE": -0.05}, {"member": "Rh (fcc)", "r²SCAN": -0.99, "PBEsol": -1.04, "RPBE": -0.9}, {"member": "W (bcc)", "r²SCAN": -0.26, "PBEsol": -0.15, "RPBE": -0.19}], "agreement": {"margin": 0.05, "all methods": {"on_each_member's_sign": {"agree": 4, "disagree": 0, "too_close_to_tell": 1}, "on_each_pair's_order": {"agree": 9, "disagree": 0, "too_close_to_tell": 1}}, "PBEsol against r²SCAN": {"on_each_member's_sign": {"agree": 4, "disagree": 0, "too_close_to_tell": 1}, "on_each_pair's_order": {"agree": 9, "disagree": 0, "too_close_to_tell": 1}, "mean_difference": 0.024, "mean_absolute_difference_as_percent_of_the_mean_size": 14.0, "mean_absolute_difference_in_changes_between_members_as_percent_of_their_mean_size": 30.9}, "RPBE against r²SCAN": {"on_each_member's_sign": {"agree": 4, "disagree": 0, "too_close_to_tell": 1}, "on_each_pair's_order": {"agree": 9, "disagree": 0, "too_close_to_tell": 1}, "mean_difference": 0.1, "mean_absolute_difference_as_percent_of_the_mean_size": 15.9, "mean_absolute_difference_in_changes_between_members_as_percent_of_their_mean_size": 9.5}}}, {"quantity": "activation energy of that mover's dilute flux in the easiest direction less the perfect crystal's, in eV (with the segregation energy counted)", "methods_and_checks": ["r²SCAN forms and saddles in the DFT code, from a learned potential's search, with the other methods as single points on those structures, scaled to their own lattices. They're at 0 K, with one defect in a small periodic cell. Each activation energy counts from the lowest state in its own cell, so a boundary that binds the mover can have a higher one than the crystal and still carry more. H, B, C, N and O were made to travel only as interstitials. This sort missed its lab check, of activation energies in metals. Differences between guests in one metal were off by 0.41 eV, or 148% of their measured size. Differences between metals' self-diffusion were off by 0.50 eV, or 54% of their measured size. Most guests' measurements are of the triple product, which includes segregation, and were compared with the route's top over the guest in the perfect crystal. The median of three of our higher-energy boundaries stood for a polycrystal. Each was taken in its easiest direction, though a real polycrystal needs the harder ones too."], "members": [{"member": "Al (fcc)", "r²SCAN": -1.44, "PBEsol": -1.54, "RPBE": -1.27}, {"member": "Cu (fcc)", "r²SCAN": -0.9, "PBEsol": -0.91, "RPBE": -0.78}, {"member": "Mo (bcc)", "r²SCAN": -0.64, "PBEsol": -0.44, "RPBE": -0.44}, {"member": "Rh (fcc)", "r²SCAN": -1.11, "PBEsol": -1.22, "RPBE": -1.04}, {"member": "W (bcc)", "r²SCAN": -0.82, "PBEsol": -0.66, "RPBE": -0.67}], "agreement": {"margin": 0.05, "all methods": {"on_each_member's_sign": {"agree": 5, "disagree": 0}, "on_each_pair's_order": {"agree": 10, "disagree": 0}}, "PBEsol against r²SCAN": {"on_each_member's_sign": {"agree": 5, "disagree": 0}, "on_each_pair's_order": {"agree": 10, "disagree": 0}, "mean_difference": 0.028, "mean_absolute_difference_as_percent_of_the_mean_size": 11.8, "mean_absolute_difference_in_changes_between_members_as_percent_of_their_mean_size": 46.6}, "RPBE against r²SCAN": {"on_each_member's_sign": {"agree": 5, "disagree": 0}, "on_each_pair's_order": {"agree": 10, "disagree": 0}, "mean_difference": 0.142, "mean_absolute_difference_as_percent_of_the_mean_size": 14.5, "mean_absolute_difference_in_changes_between_members_as_percent_of_their_mean_size": 16.4}}}]}